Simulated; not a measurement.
{"formula": "AuNbF10", "space_group": "P-1", "property": "effective masses", "method": {"name": "r²SCAN+rVV10 without spin–orbit coupling or phonons, as the bare bands' conductivity masses, averaged over each edge's carriers at 300 K", "program": "The DFT code and BoltzTraP2 26.3.1"}, "notes": ["A carrier's mass is the harmonic mean over directions.", "The distance to the next band is the least at one k-point, among the states within 0.1 eV of the edge.", "A density-of-states mass gives the effective density of states at 300 K, and can lie under the conductivity mass where a band isn't parabolic.", "Values are capped at 50 mₑ. A heavier mass is only rough, and the interpolation's noise can make it far too light.", "Coordinates of k are in the reciprocal axes of the conventional cell.", "The remaining notes are on the crystal's structure and ground state.", "In our tests on compounds of Rh, Ir, Pd, Pt or Au with oxygen or a halogen, the gap in r²SCAN+rVV10 was typically 30 to 50% narrower than HSE06's, which may itself be too wide."], "caution": "Some of these results are doubtful; see the notes after them.", "structure": {"cell": {"a": 5.687, "b": 6.938, "c": 9.418, "alpha": 85.34, "beta": 71.9, "gamma": 77.2}, "sites": [["Au", "2i", 0.0396, 0.2302, 0.3012], ["Nb", "2i", 0.3243, 0.1416, 0.7724], ["F", "2i", -0.0035, 0.2581, 0.859], ["F", "2i", 0.0906, 0.6858, 0.4976], ["F", "2i", 0.1696, 0.136, 0.1007], ["F", "2i", 0.1755, 0.9662, 0.6502], ["F", "2i", 0.218, 0.5814, 0.7481], ["F", "2i", 0.2504, 0.4133, 0.2585], ["F", "2i", 0.3007, 0.0291, 0.3534], ["F", "2i", 0.343, 0.9037, 0.8737], ["F", "2i", 0.3901, 0.2429, 0.5808], ["F", "2i", 0.5001, 0.7285, 0.1502]], "relaxed_in": "r²SCAN+rVV10", "starting_structure": "a guess, made by putting other elements into another crystal's structure, and relaxing or resizing it with learned potentials"}, "values": {"electron_mass_mₑ": 9.6, "electron_masses_by_direction_mₑ": {"at 9° from a": 3.8, "at 9° from the normal to the ac plane": 21, "normal to the ab plane": "over 50"}, "electron_density_of_states_mass_mₑ": 10, "effective_density_of_conduction_states_at_300_K_per_cm3": 8.5e+20, "conduction_bottom_at": "zone-boundary point k = (0.5, 0.5, 0.5)", "distance_to_the_next_conduction_band_eV": 0.0, "hole_mass_mₑ": "over 50", "hole_masses_by_direction_mₑ": {"at 15° from a": "over 50", "at 16° from the normal to the ac plane": "over 50", "at 6° from the normal to the ab plane": "over 50"}, "hole_density_of_states_mass_mₑ": 27, "effective_density_of_valence_states_at_300_K_per_cm3": 3.6e+21, "valence_top_at": "zone-boundary point k = (0, 0.5, 0)", "distance_to_the_next_valence_band_eV": 0.1}, "ground_state": {"method": "r²SCAN+rVV10", "program": "dft", "energy_above_hull_meV_per_atom": 0, "magnetic_order": "none"}, "notes_on_the_results": {"notes": ["Electrons, whose edge lies at the zone-boundary point k = (0.5, 0.5, 0.5): 3.81 mₑ at 9° from a, 21.1 at 9° from the normal to the ac plane and 330 normal to the ab plane, with a harmonic mean of 9.58. Their density-of-states mass, with all bands and valleys, is 10.4 mₑ. At the edge's own wavevector, the next band lies 0.04 eV higher. Among the states within 0.1 eV of the edge, that vertical distance falls to zero.", "Holes, whose edge lies at the zone-boundary point k = (0, 0.5, 0): 130 mₑ at 15° from a, 460 at 16° from the normal to the ac plane and 1200 at 6° from the normal to the ab plane, with a harmonic mean of 280. Their density-of-states mass, with all bands and valleys, is 27.2 mₑ. At the edge's own wavevector, the next band lies 0.15 eV lower. Among the states within 0.1 eV of the edge, that vertical distance falls to about 0.10 eV.", "The gap of these bands, 2.31 eV, is well under HSE06's with spin–orbit coupling, 3.93, so their edges may be other states than the real ones, or have other shapes."], "on_the_method": {"known_error": "We have no test on bands as narrow as its electrons' and holes', whose masses depend strongly on the functional, and whose real carriers often hop as small polarons."}}, "run_times": {"this_property": ["r²SCAN+rVV10 single point with band energies, 5 runs (24 atoms, 32 k-points): from 9 s (bands at 1 k-point) to 40 s (bands at 320 k-points) on 16 vCPUs (AMD EPYC), summing to 2.0 min.", "BoltzTraP2, band interpolation and Boltzmann transport (24 atoms, 9 bands, 284 irreducible k-points): 5 s on 4 vCPUs (AMD EPYC).", "Together these used 32 vCPU-minutes."]}}